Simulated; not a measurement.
{"material": "P-6m2 MoC(10-10) on Fm-3m PbTe(100)", "family": "metals on semiconductors and insulators", "design": {"substrate": "PbTe", "film": "MoC", "fit": 1}, "method": "One abrupt interface between two stoichiometric slabs in vacuum, at 0 K, with the film strained to the substrate. Indices are on the axes of each space group's standard setting. Each crystal was relaxed beforehand in r²SCAN+rVV10 in VASP. The learned potential PET-MAD ranked its faces and endings, and with D3 chose the arrangement, and but for magnetic metals and some other magnets set the film's thinning and inner displacements and each slab's far face, which DFT holds as they are. r²SCAN+rVV10 in our DFT code (PAW, 480 eV, dipole correction) relaxed up to 6 Å on each side of the interface, and the same atoms of each slab alone, for up to three pairs of endings. The values are those of the pair with the highest work of separation less the cost of its two cuts, which is the potential's less what the bare slabs gain in DFT. Band edges are those of the unstrained bulk crystals in HSE06, plus any spin–orbit shift, lined up by the atoms' potentials in each slab's middle, and followed to the interface along any field there. The spin–orbit shifts of PbTe are HSE06's own, on that build. They're how far the whole zone's edges move, against the mean potential, when the coupling is turned on.", "check_against_measurements": {"summary": "The barriers were compared with published measurements on 249 pairs, whatever face was measured and with a pair's two barriers related by its measured gap, and were 0.45 eV off for electrons and 0.53 for holes (root mean square), with the largest misses on wide gaps. Their differences between two substrates under one metal beat predicting none, though for electrons only narrowly without the gaps of over 5 eV, but those between two metals on one substrate didn't: they were 0.44 eV off against 0.38, though 70% of those measured at 0.2 eV or more had the right sign. The works were compared with those of 62 pairs, mostly from liquid drops on ceramics or glass and then raised by 28% (the median by which the solid metals' calculated surface energies exceed their liquids' measured surface tensions), and were 0.76 J/m² too high on average, most of all on nitrides, SiC and diamond, and their differences were worse than predicting none (1.04 against 0.54 J/m²). The dipole is unchecked. Where two metals' barriers were calculated to differ by 0.65 eV or more, the measured difference was typically a third of that, so a ranking of metals is the calculation's, and may not hold in real contacts. The 25 electron barriers that were calculated at 0.6 eV or less, with 1.5 eV or more for holes, were 0.5 eV too low on average. About a fifth of the library was added after this comparison: most of its magnets, ordered alloys and semimetals, every crystal of over 24 atoms, and those with Pr, Nd or a noble gas. Eleven electron barriers with those metals, seven of them Cr's, were then 0.77 eV off, or 0.43 without Cr on BN, which was 2.2 eV too low. Three more were stopped unfinished.", "properties": {"electron barrier": {"bar": "missed, with an error in a change of substrate of 0.63 eV, against a bar of 0.40 and 1.31 for predicting no change", "least_change_taken_as_resolved": "0.65 eV"}, "hole barrier": {"bar": "missed, with an error in a change of substrate of 0.80 eV, against a bar of 0.40 and 1.71 for predicting no change", "least_change_taken_as_resolved": "0.8 eV"}}, "failed": {"a barrier's change between two metals on one substrate": "an error of 0.44 eV, against a bar of 0.40 and 0.38 for predicting no change", "work of separation": "an error in a change of 1.04 J/m², against a bar of 0.45 and 0.54 for predicting no change"}}, "known_limit": "Against measurements of liquid metals on crystals with a gap, this method's works of separation did worse than predicting no change. They are those of ideal, clean faces, and can be many times the measured ones, above all on diamond, SiC and nitrides. Our DFT code often warns that a k-mesh, which is shifted off Γ, lacks the crystal's symmetry. For 107 bulk crystals with that warning, the HSE06 gaps were within 0.1 eV of VASP's. Its effect on the slabs is untested.", "warnings": ["Nothing tests how far the two crystals would react in time, or whether this interface could be grown. Other faces, endings or oxygen contents can give very different values."], "caution": "Some of these results are doubtful; see the notes after them.", "substrate": {"formula": "PbTe", "space_group": "Fm-3m", "lattice_lengths_A": [6.508, 6.508, 6.508], "face": "(100)", "cells_in_the_ending": 1, "outer_planes_before_relaxing": "PbTe, PbTe at 3.3 Å", "on_the_relaxed_bare_face": "each element's outermost atom lies at a depth of 0.0 Å for Te and 0.2 Å for Pb", "hse06_gap_eV": 0.2, "r2scan_rvv10_gap_without_spin_orbit_coupling_eV": 1.03, "spin_orbit_coupling_included": true, "bare_ionisation_energy_eV": 4.7, "bare_electron_affinity_eV": 4.5}, "film": {"formula": "MoC", "space_group": "P-6m2", "lattice_lengths_A": [2.909, 2.909, 2.82], "face": "(10-10)", "cells_in_the_ending": 1, "outer_planes_before_relaxing": "C, Mo at 0.8 Å, C at 2.5 Å", "on_the_relaxed_bare_face": "each element's outermost atom lies at a depth of 0.0 Å for C and 0.5 Å for Mo", "note": "The lattice lengths are the unstrained crystal's, and the bare levels the strained film's.", "bare_work_function_eV": 5.3}, "fit": "5 cells of MoC(10-10) on 2 of PbTe(100), with [2-423] along [001], in 42.4 Å² and 78 atoms; the film is strained by +3.2% and +0.1% in the plane and −1.1% along its normal", "values": {"electron_barrier_eV": null, "hole_barrier_eV": null, "work_of_separation_J_per_m2": 1.17, "shortest_distance_across_A": 2.17, "interface_dipole_eV": null}, "standard_errors": {"electron_barrier_eV": null, "hole_barrier_eV": null, "interface_dipole_eV": null}, "definitions": {"electron_barrier_eV": "The substrate's conduction edge less the Fermi level.", "hole_barrier_eV": "The Fermi level less the substrate's valence edge.", "work_of_separation_J_per_m2": "The energy to part the interface into two relaxed slabs, with the film still strained.", "shortest_distance_across_A": "The shortest distance between an atom of the substrate and one of the film.", "interface_dipole_eV": "How far joining raises the film's levels against the substrate's, from where a common vacuum level puts them.", "standard_errors": "Rough allowances for tied endings, a field in a slab, charge in r²SCAN's bands or a semimetal's gap on the k-mesh. They aren't statistical, and leave out the method's own error."}, "search": ["the learned potential PET-MAD, with D3's dispersion, relaxed 32 placings, and has a work of separation of 1.03 J/m² for this one", "PbTe ends, before relaxing and in one cell of its face, in PbTe, PbTe at 3.3 Å", "MoC ends, before relaxing and in one cell of its face, in C, Mo at 0.8 Å, C at 2.5 Å"], "other_endings": [], "bonding": "shortest distance across 2.17 Å (C–Te, the film's atom first); contacts within 1.17 times their covalent radii and 0.7 Å of both atoms' shortest: C–Te 4.7 per nm² at 2.17 Å, C–Pb 4.7 per nm² at 2.38 Å", "structure": {"cell_A": [[4.602, 4.602, 0.0], [-4.602, 4.602, 0.0], [0.0, 0.0, 46.08]], "symbols": "Pb Te Pb Te Pb Te Pb Te Pb Te Pb Te Pb Te Pb Te Pb Te Pb Te Pb Te Pb Te Pb Te Pb Te Mo C Mo C Mo C Mo C Mo C Mo C Mo C Mo C Mo C Mo C Mo C Mo C Mo C Mo C Mo C Mo C Mo C Mo C Mo C Mo C Mo C Mo C Mo C Mo C Mo C", "substrate_atoms": 28, "positions_from_the_learned_potential_A": [[-0.01, 0.01, 7.02], [2.3, 2.3, 6.87], [-2.3, 6.9, 10.0], [-0.0, 9.2, 10.1], [0.0, 0.0, 13.39], [2.3, 2.3, 13.39], [2.3, 2.3, 16.64], [0.0, 0.0, 16.64], [0.0, 0.0, 19.9], [2.3, 2.3, 19.9], [2.28, 2.32, 23.03], [4.59, 4.6, 23.01], [0.37, 6.93, 26.3], [-2.48, 5.04, 26.49], [-0.01, 4.61, 7.02], [2.3, 6.9, 6.87], [-2.3, 2.3, 10.0], [-0.0, 4.6, 10.1], [0.0, 4.6, 13.39], [2.3, 6.9, 13.39], [2.3, 6.9, 16.64], [0.0, 4.6, 16.64], [0.0, 4.6, 19.9], [2.3, 6.9, 19.9], [-2.31, 2.31, 23.01], [-0.01, 4.6, 23.04], [-0.55, 2.24, 26.3], [2.26, 4.13, 26.49], [4.49, 4.57, 39.21], [-1.04, 1.81, 38.56], [0.35, 1.35, 36.81], [-0.57, 3.19, 35.98], [4.49, 4.57, 34.31], [-1.03, 1.81, 33.48], [0.35, 1.35, 31.82], [-0.58, 3.18, 31.05], [0.79, 2.73, 29.37], [-0.98, 1.82, 28.61], [-1.03, 6.41, 39.21], [2.65, 3.65, 38.56], [-0.57, 7.8, 36.81], [3.11, 5.04, 35.98], [-1.03, 6.42, 34.31], [2.65, 3.65, 33.48], [-0.57, 7.8, 31.82], [3.11, 5.04, 30.99], [4.5, 4.57, 29.34], [2.63, 3.67, 28.59], [-1.95, 3.65, 39.21], [-2.88, 5.49, 38.56], [-1.49, 5.03, 36.81], [2.19, 2.27, 35.98], [-1.95, 3.65, 34.31], [-2.87, 5.49, 33.48], [-1.49, 5.03, 31.83], [2.19, 2.27, 31.01], [-1.0, 6.41, 29.36], [-2.84, 5.47, 28.59], [1.73, 5.49, 39.21], [0.81, 7.33, 38.56], [2.19, 6.88, 36.81], [-3.34, 4.12, 35.98], [1.73, 5.49, 34.31], [0.81, 7.34, 33.48], [2.19, 6.87, 31.83], [-3.33, 4.11, 30.99], [-1.94, 3.63, 29.35], [0.77, 7.31, 28.61], [0.81, 2.73, 39.21], [-0.11, 4.57, 38.56], [1.27, 4.11, 36.81], [0.35, 5.96, 35.98], [0.81, 2.73, 34.31], [-0.11, 4.57, 33.48], [1.27, 4.11, 31.83], [0.36, 5.97, 31.04], [1.72, 5.51, 29.35], [-0.11, 4.57, 28.9]], "relaxed_positions_A": [[-0.01, 0.01, 7.02], [2.3, 2.3, 6.87], [-2.3, 6.9, 10.0], [-0.0, 9.2, 10.1], [0.0, 0.0, 13.39], [2.3, 2.3, 13.39], [2.3, 2.3, 16.64], [0.0, 0.0, 16.64], [0.0, 0.0, 19.9], [2.3, 2.3, 19.9], [2.29, 2.31, 23.03], [4.6, 4.6, 23.04], [0.38, 6.88, 26.31], [-2.6, 5.05, 26.46], [-0.01, 4.61, 7.02], [2.3, 6.9, 6.87], [-2.3, 2.3, 10.0], [-0.0, 4.6, 10.1], [0.0, 4.6, 13.39], [2.3, 6.9, 13.39], [2.3, 6.9, 16.64], [0.0, 4.6, 16.64], [0.0, 4.6, 19.9], [2.3, 6.9, 19.9], [-2.3, 2.3, 23.0], [-0.0, 4.59, 23.07], [-0.58, 2.28, 26.32], [2.38, 4.11, 26.46], [4.5, 4.57, 39.16], [-1.03, 1.81, 38.51], [0.36, 1.35, 36.76], [-0.57, 3.2, 35.93], [4.5, 4.58, 34.26], [-1.02, 1.81, 33.44], [0.36, 1.35, 31.77], [-0.57, 3.19, 30.97], [0.79, 2.76, 29.3], [-0.98, 1.83, 28.62], [-1.02, 6.41, 39.16], [2.65, 3.65, 38.51], [-0.56, 7.8, 36.76], [3.11, 5.04, 35.93], [-1.02, 6.42, 34.26], [2.66, 3.66, 33.44], [-0.56, 7.8, 31.77], [3.12, 5.03, 30.94], [4.5, 4.58, 29.28], [2.63, 3.68, 28.57], [-1.94, 3.65, 39.16], [-2.87, 5.49, 38.51], [-1.48, 5.04, 36.76], [2.19, 2.28, 35.93], [-1.94, 3.66, 34.26], [-2.86, 5.5, 33.44], [-1.49, 5.04, 31.77], [2.2, 2.27, 30.94], [-1.0, 6.4, 29.3], [-2.84, 5.47, 28.57], [1.74, 5.49, 39.16], [0.81, 7.34, 38.51], [2.2, 6.88, 36.76], [-3.33, 4.12, 35.93], [1.74, 5.5, 34.26], [0.82, 7.34, 33.44], [2.2, 6.88, 31.77], [-3.33, 4.12, 30.94], [-1.93, 3.65, 29.3], [0.78, 7.32, 28.62], [0.82, 2.73, 39.16], [-0.11, 4.57, 38.51], [1.28, 4.12, 36.76], [0.35, 5.96, 35.93], [0.82, 2.73, 34.26], [-0.1, 4.58, 33.44], [1.28, 4.12, 31.77], [0.36, 5.96, 30.97], [1.72, 5.5, 29.3], [-0.1, 4.58, 28.71]], "largest_force_eV_per_A": 0.013}, "notes_on_the_results": {"warnings": ["Spin–orbit coupling may close or invert PbTe's gap, so its edges may be out by a few tenths of an eV.", "The joined cell has rearranged, moving an atom of Te in PbTe by 2.8 Å, and another search could end elsewhere.", "The comparison with measurements had no search of the whole zone, and took every spin–orbit shift from r²SCAN, so it doesn't test how the edges of PbTe are found here."], "why_null": "Values of electron_barrier_eV, hole_barrier_eV and interface_dipole_eV that aren't known to be sound are left out."}, "run_times": ["structure search with the learned potential PET-MAD and D3 (78 atoms): 136 s on 16 vCPUs (AMD EPYC).", "r²SCAN+rVV10 potentials and edges of a bulk crystal in our DFT code (2 atoms): 8 s on 16 vCPUs (Intel Xeon).", "HSE06 band edges of a bulk crystal in our DFT code (2 atoms): 7 s on 16 vCPUs (AMD EPYC).", "r²SCAN+rVV10 relaxation of a slab in our DFT code, 3 runs (28 to 78 atoms): 28 to 761 s each on 16 vCPUs (AMD EPYC).", "r²SCAN+rVV10 single point of a slab in our DFT code, 3 runs (28 to 78 atoms): 23 to 227 s each on 16 vCPUs (AMD EPYC).", "HSE06 band edges of PbTe, at listed points and over the zone, in our DFT code (2 atoms): 8 s on 16 vCPUs (AMD EPYC).", "HSE06 band edges of PbTe over the zone, without and with spin–orbit coupling, each started from r²SCAN, in our DFT code (2 atoms): 23 s on 16 vCPUs (Intel Xeon)."]}